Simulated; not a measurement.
{"material": "Ibam SiSe₂(010) on P4/ncc Sr₃SiO₅(101)", "family": "junctions of semiconductors and insulators", "design": {"substrate": "Sr3SiO5", "film": "SiSe2", "fit": 1}, "method": "One abrupt interface between two stoichiometric slabs in vacuum, at 0 K, with the film strained to the substrate. Indices are on the axes of each space group's standard setting. Each crystal was relaxed beforehand in r²SCAN+rVV10 in VASP. The learned potential PET-MAD ranked its faces and endings, and with D3 chose the arrangement, and but for magnetic metals and some other magnets set the film's thinning and inner displacements and each slab's far face, which DFT holds as they are. r²SCAN+rVV10 in our DFT code (PAW, 480 eV, dipole correction) relaxed up to 6 Å on each side of the interface, and the same atoms of each slab alone, for up to three pairs of endings. The values are those of the pair with the highest work of separation less the cost of its two cuts, which is the potential's less what the bare slabs gain in DFT. Band edges are those of the unstrained bulk crystals in HSE06, plus any spin–orbit shift from r²SCAN in VASP, lined up by the atoms' potentials in each slab's middle, and followed to the interface along any field there.", "check_against_measurements": {"summary": "The valence offsets were compared with published measurements on 103 pairs, whatever face was measured, and the conduction offsets on 40, many of them derived from measured gaps. They were 0.91 and 0.93 eV off (root mean square). Half of the valence offsets were within 0.38 eV, but 19 missed by over 1 eV, and the worst by 3.9 eV. Sorted afterwards, those with a face that is said to be made neutral by a partly filled plane, or with a warning of a field, did no better than predicting no change, and those with a gap of over 6 eV were about 1.2 eV off. The work and the dipole are unchecked. About a fifth of the library was added after this comparison: most of its magnets, ordered alloys and semimetals, every crystal of over 24 atoms, and those with Pr, Nd or a noble gas.", "properties": {"valence offset": {"bar": "missed, with a mean error in a change of 0.92 eV, against a bar of 0.35 and 1.76 for predicting no change", "least_change_taken_as_resolved": "0.95 eV"}, "conduction offset": {"bar": "missed, with a mean error in a change of 0.70 eV, against a bar of 0.35 and 1.42 for predicting no change", "least_change_taken_as_resolved": "0.95 eV"}}}, "known_limit": "Our DFT code often warns that a k-mesh, which is shifted off Γ, lacks the crystal's symmetry. For 107 bulk crystals with that warning, the HSE06 gaps were within 0.1 eV of VASP's. Its effect on the slabs is untested.", "warnings": ["Only those faces of Sr₃SiO₅ that have small cells were tried, so it may have one of lower energy.", "Nothing tests how far the two crystals would react in time, or whether this interface could be grown. Other faces, endings or oxygen contents can give very different values."], "caution": "Some of these results are doubtful; see the notes after them.", "substrate": {"formula": "Sr3SiO5", "space_group": "P4/ncc", "lattice_lengths_A": [6.902, 6.902, 10.787], "face": "(101)", "cells_in_the_ending": 1, "outer_planes_before_relaxing": "O₃, Sr₂O at 1.1 Å, Sr₂Si₂O₂ at 1.4 Å, Sr₂O at 1.8 Å (the cut goes through a plane of O₄, and leaves it partly filled, with O₃)", "on_the_relaxed_bare_face": "each element's outermost atom lies at a depth of 0.0 Å for O, 0.5 Å for Sr and 1.0 Å for Si", "hse06_gap_eV": 5.61, "r2scan_rvv10_gap_without_spin_orbit_coupling_eV": 4.64, "spin_orbit_coupling_included": true, "bare_ionisation_energy_eV": 5.8, "bare_electron_affinity_eV": 0.19}, "film": {"formula": "SiSe2", "space_group": "Ibam", "lattice_lengths_A": [6.008, 9.642, 5.851], "face": "(010)", "cells_in_the_ending": 1, "outer_planes_before_relaxing": "Se₂, Si₂ at 1.2 Å, Se₂ at 2.4 Å", "on_the_relaxed_bare_face": "each element's outermost atom lies at a depth of 0.0 Å for Se and 1.2 Å for Si", "note": "The lattice lengths are the unstrained crystal's, and the bare levels the strained film's.", "hse06_gap_eV": 2.66, "r2scan_rvv10_gap_without_spin_orbit_coupling_eV": 2.04, "spin_orbit_coupling_included": true, "bare_ionisation_energy_eV": 6.2, "bare_electron_affinity_eV": 3.55}, "fit": "5 cells of SiSe₂(010) on 2 of Sr₃SiO₅(101), with [10-2] along [10-1], in 176.8 Å² and 372 atoms; the film is strained by +3.5% and −2.8% in the plane and +0.2% along its normal", "values": {"valence_offset_eV": 0.04, "conduction_offset_eV": -2.92, "work_of_separation_J_per_m2": 0.36, "shortest_distance_across_A": 2.25, "interface_dipole_eV": 0.44, "alignment": "between types I and II, as the two valence edges are nearly level"}, "standard_errors": {}, "definitions": {"valence_offset_eV": "The film's valence edge less the substrate's.", "conduction_offset_eV": "The film's conduction edge less the substrate's.", "work_of_separation_J_per_m2": "The energy to part the interface into two relaxed slabs, with the film still strained.", "shortest_distance_across_A": "The shortest distance between an atom of the substrate and one of the film.", "interface_dipole_eV": "How far joining raises the film's levels against the substrate's, from where a common vacuum level puts them."}, "search": ["the learned potential PET-MAD, with D3's dispersion, relaxed 32 placings of 2 pairs of endings, and has a work of separation of 0.44 J/m² for this one", "Sr₃SiO₅ ends, before relaxing and in one cell of its face, in O₃, Sr₂O at 1.1 Å, Sr₂Si₂O₂ at 1.4 Å, Sr₂O at 1.8 Å (the cut goes through a plane of O₄, and leaves it partly filled, with O₃)", "SiSe₂ ends, before relaxing and in one cell of its face, in Se₂, Si₂ at 1.2 Å, Se₂ at 2.4 Å"], "other_endings": ["in the same DFT with Sr₃SiO₅ ending in O₂, O at 0.5 Å, Sr₂O at 1.2 Å, Sr₂Si₂O₂ at 1.6 Å (the cut goes through a plane of O₄, and leaves it partly filled, with O₂), which ranks 0.09 J/m² behind: valence offset −0.04 eV, conduction offset −3.00 eV, dipole +0.31 eV and work of separation 0.34 J/m², with a bare ionisation energy of 5.85 eV for Sr₃SiO₅ and Se–O nearest across (its joined cell's furthest atom, of O, moved 1.02 Å)"], "bonding": "shortest distance across 2.25 Å (Se–O, the film's atom first); contacts within 1.17 times their covalent radii and 0.7 Å of both atoms' shortest: Se–Sr 3.4 per nm² at 3.18–3.57 Å", "structure": {"cell_A": [[0.0, 12.807, 0.0], [-13.805, 0.0, 0.0], [0.0, 0.0, 51.84]], "symbols": "O O O Sr Sr O O Sr Si Si Sr O O Sr Sr O O O O O O Sr Sr O O Sr Si Si Sr O O Sr Sr O O O O O O Sr Sr O O Sr Si Si Sr O O Sr Sr O O O O O O Sr Sr O O Sr Si Si Sr O O Sr Sr O O O O O O Sr Sr O O Sr Si Si Sr O O Sr Sr O O O O O O Sr Sr O O Sr Si Si Sr O O Sr Sr O O O O O O Sr Sr O O Sr Si Si Sr O O Sr Sr O O O O O O Sr Sr O O Sr Si Si Sr O O Sr Sr O O O O O O Sr Sr O O Sr Si Si Sr O O Sr Sr O O O O O O Sr Sr O O Sr Si Si Sr O O Sr Sr O O O O O O Sr Sr O O Sr Si Si Sr O O Sr Sr O O O O O O Sr Sr O O Sr Si Si Sr O O Sr Sr O O O O O O Sr Sr O O Sr Si Si Sr O O Sr Sr O O O O O O Sr Sr O O Sr Si Si Sr O O Sr Sr O O O Se Se Si Si Se Se Se Se Si Si Se Se Se Se Si Si Se Se Se Se Si Si Se Se Se Se Si Si Se Se Se Se Si Si Se Se Se Se Si Si Se Se Se Se Si Si Se Se Se Se Si Si Se Se Se Se Si Si Se Se Se Se Si Si Se Se Se Se Si Si Se Se Se Se Si Si Se Se Se Se Si Si Se Se Se Se Si Si Se Se Se Se Si Si Se Se Se Se Si Si Se Se Se Se Si Si Se Se Se Se Si Si Se Se Se Se Si Si Se Se", "substrate_atoms": 252, "positions_from_the_learned_potential_A": [[-1.99, 7.38, 6.73], [-6.86, 10.2, 6.65], [-5.47, 1.94, 6.84], [-5.66, 4.51, 7.38], [-2.03, 10.96, 7.13], [-0.87, 0.42, 7.43], [-4.51, 6.67, 7.4], [-3.17, 1.69, 7.85], [-6.83, 1.72, 7.71], [-3.29, 7.8, 7.61], [-6.64, 8.15, 7.5], [-0.87, 3.08, 7.64], [-3.87, 9.32, 7.62], [-5.57, 11.63, 7.81], [-2.07, 5.22, 8.11], [-2.79, 7.47, 9.15], [-3.47, 12.4, 8.82], [-6.3, 1.48, 9.26], [-4.08, 3.83, 9.06], [-6.9, 5.54, 9.17], [-1.25, 10.28, 9.45], [-4.75, 6.47, 10.18], [-1.26, 12.79, 10.17], [-6.17, 8.53, 10.12], [-2.44, 2.22, 10.39], [-3.54, 9.83, 10.33], [-3.45, 3.5, 10.55], [-6.97, 9.91, 10.5], [-6.96, 3.43, 10.65], [-5.92, 11.16, 10.46], [-2.65, 4.86, 10.95], [-4.76, 0.49, 10.91], [-1.3, 7.0, 10.95], [-4.53, 3.06, 11.7], [-3.45, 7.87, 11.85], [-0.72, 9.65, 11.99], [-2.73, 12.03, 12.01], [-6.9, 1.0, 12.15], [-5.83, 5.81, 12.31], [-5.62, 8.33, 13.08], [-2.17, 1.92, 13.08], [-0.72, 3.95, 13.09], [-4.53, 10.54, 13.38], [-3.45, 5.43, 13.42], [-6.9, 5.37, 13.46], [-3.45, 11.77, 13.46], [-6.9, 11.71, 13.5], [-1.08, 6.59, 13.53], [-4.18, 0.38, 13.83], [-5.62, 2.4, 13.83], [-2.17, 8.81, 13.83], [-2.38, 11.32, 14.6], [-3.45, 3.33, 14.76], [-6.18, 5.11, 14.9], [-4.18, 7.48, 14.92], [-6.9, 9.26, 15.06], [-1.08, 1.27, 15.22], [-4.73, 10.19, 15.99], [-1.28, 3.78, 15.99], [-6.18, 12.21, 15.99], [-2.38, 6.0, 16.29], [-3.45, 0.89, 16.32], [-3.45, 7.23, 16.36], [-6.9, 0.82, 16.36], [-6.9, 7.16, 16.4], [-5.83, 2.05, 16.44], [-2.73, 8.64, 16.73], [-4.73, 4.26, 16.74], [-1.28, 10.67, 16.74], [-4.53, 6.78, 17.51], [-3.45, 11.6, 17.66], [-0.72, 0.56, 17.81], [-2.73, 2.94, 17.83], [-6.9, 4.72, 17.97], [-5.83, 9.53, 18.12], [-5.62, 12.05, 18.89], [-2.17, 5.64, 18.89], [-0.72, 7.67, 18.9], [-4.53, 1.45, 19.2], [-3.45, 9.15, 19.23], [-6.9, 9.09, 19.27], [-3.45, 2.68, 19.27], [-6.9, 2.62, 19.31], [-1.08, 10.31, 19.34], [-4.18, 4.1, 19.64], [-5.62, 6.12, 19.65], [-2.17, 12.53, 19.65], [-2.38, 2.24, 20.42], [-3.45, 7.05, 20.57], [-6.18, 8.83, 20.71], [-4.18, 11.2, 20.73], [-6.92, 0.23, 20.73], [-1.1, 4.92, 21.13], [-4.72, 1.08, 21.75], [-1.29, 7.52, 21.83], [-6.08, 3.2, 21.81], [-2.43, 9.68, 22.2], [-3.54, 4.59, 22.12], [-3.47, 10.95, 22.2], [-6.88, 4.55, 22.25], [-6.92, 11.04, 22.3], [-5.89, 5.85, 22.32], [-2.66, 12.34, 22.49], [-4.7, 8.06, 22.57], [-1.27, 1.6, 22.52], [-4.61, 10.6, 23.31], [-3.45, 2.41, 23.59], [-0.53, 4.19, 23.74], [-2.83, 6.56, 23.4], [-6.89, 8.44, 23.92], [-6.21, 0.47, 23.47], [-5.51, 2.79, 24.73], [-2.08, 9.24, 24.92], [-0.66, 11.43, 24.78], [-4.32, 4.94, 24.95], [-3.19, 12.67, 25.06], [-6.76, 0.17, 24.99], [-3.36, 6.29, 24.93], [-6.59, 6.36, 25.03], [-0.99, 1.29, 25.29], [-4.25, 7.62, 25.25], [-5.52, 9.87, 25.57], [-2.19, 3.5, 25.37], [-2.02, 5.99, 25.81], [-3.43, 10.61, 26.15], [-5.47, 0.48, 25.93], [-8.89, 7.38, 6.73], [-13.77, 10.2, 6.65], [-12.37, 1.94, 6.84], [-12.56, 4.51, 7.38], [-8.93, 10.96, 7.13], [-7.77, 0.42, 7.43], [-11.41, 6.67, 7.4], [-10.07, 1.69, 7.85], [-13.73, 1.72, 7.71], [-10.2, 7.8, 7.61], [-13.54, 8.15, 7.5], [-7.77, 3.08, 7.64], [-10.77, 9.32, 7.62], [-12.47, 11.63, 7.81], [-8.97, 5.22, 8.11], [-9.69, 7.47, 9.15], [-10.37, 12.4, 8.82], [-13.21, 1.48, 9.26], [-10.99, 3.83, 9.06], [-13.8, 5.54, 9.17], [-8.15, 10.28, 9.45], [-11.66, 6.47, 10.18], [-8.16, 12.79, 10.17], [-13.07, 8.53, 10.12], [-9.34, 2.22, 10.39], [-10.44, 9.83, 10.33], [-10.35, 3.5, 10.55], [-0.07, 9.91, 10.5], [-0.05, 3.43, 10.65], [-12.82, 11.16, 10.46], [-9.55, 4.86, 10.95], [-11.67, 0.49, 10.91], [-8.2, 7.0, 10.95], [-11.43, 3.06, 11.7], [-10.35, 7.87, 11.85], [-7.63, 9.65, 11.99], [-9.63, 12.03, 12.01], [0.0, 1.0, 12.15], [-12.73, 5.81, 12.31], [-12.53, 8.33, 13.08], [-9.07, 1.92, 13.08], [-7.63, 3.95, 13.09], [-11.43, 10.54, 13.38], [-10.35, 5.43, 13.42], [0.0, 5.37, 13.46], [-10.35, 11.77, 13.46], [0.0, 11.71, 13.5], [-7.98, 6.59, 13.53], [-11.08, 0.38, 13.83], [-12.53, 2.4, 13.83], [-9.07, 8.81, 13.83], [-9.28, 11.32, 14.6], [-10.35, 3.33, 14.76], [-13.08, 5.11, 14.9], [-11.08, 7.48, 14.92], [0.0, 9.26, 15.06], [-7.98, 1.27, 15.22], [-11.63, 10.19, 15.99], [-8.18, 3.78, 15.99], [-13.08, 12.21, 15.99], [-9.28, 6.0, 16.29], [-10.35, 0.89, 16.32], [-10.35, 7.23, 16.36], [0.0, 0.82, 16.36], [0.0, 7.16, 16.4], [-12.73, 2.05, 16.44], [-9.63, 8.64, 16.73], [-11.63, 4.26, 16.74], [-8.18, 10.67, 16.74], [-11.43, 6.78, 17.51], [-10.35, 11.6, 17.66], [-7.63, 0.56, 17.81], [-9.63, 2.94, 17.83], [0.0, 4.72, 17.97], [-12.73, 9.53, 18.12], [-12.53, 12.05, 18.89], [-9.07, 5.64, 18.89], [-7.63, 7.67, 18.9], [-11.43, 1.45, 19.2], [-10.35, 9.15, 19.23], [0.0, 9.09, 19.27], [-10.35, 2.68, 19.27], [0.0, 2.62, 19.31], [-7.98, 10.31, 19.34], [-11.08, 4.1, 19.64], [-12.53, 6.12, 19.65], [-9.07, 12.53, 19.65], [-9.28, 2.24, 20.42], [-10.35, 7.05, 20.57], [-13.08, 8.83, 20.71], [-11.08, 11.2, 20.73], [-0.01, 0.23, 20.74], [-8.02, 4.94, 21.14], [-11.62, 1.06, 21.76], [-8.18, 7.53, 21.82], [-12.96, 3.19, 21.8], [-9.32, 9.7, 22.19], [-10.42, 4.62, 22.15], [-10.38, 10.95, 22.2], [-13.77, 4.54, 22.23], [-0.05, 11.0, 22.28], [-12.78, 5.84, 22.31], [-9.58, 12.33, 22.55], [-11.62, 8.06, 22.58], [-8.18, 1.61, 22.54], [-11.52, 10.57, 23.3], [-10.35, 2.42, 23.62], [-7.48, 4.21, 23.75], [-9.7, 6.64, 23.45], [-13.8, 8.42, 23.92], [-13.11, 0.53, 23.51], [-12.42, 2.76, 24.66], [-9.01, 9.26, 24.79], [-7.42, 11.48, 24.97], [-11.18, 4.96, 24.92], [-10.06, 12.69, 25.18], [-13.72, 0.07, 24.98], [-10.25, 6.33, 24.98], [-13.46, 6.36, 25.01], [-7.89, 1.37, 25.17], [-11.18, 7.64, 25.3], [-12.41, 9.99, 25.59], [-9.11, 3.52, 25.45], [-8.93, 6.04, 25.89], [-10.29, 10.64, 26.16], [-12.42, 0.03, 25.94], [-11.33, 11.95, 45.19], [-12.16, 8.2, 45.19], [-10.36, 7.52, 43.97], [-11.75, 10.08, 43.97], [-13.56, 10.76, 42.76], [-9.94, 9.4, 42.76], [-12.69, 8.13, 40.32], [-10.81, 12.04, 40.32], [-0.7, 8.8, 39.12], [-13.13, 6.24, 39.11], [-9.42, 9.48, 37.91], [-0.27, 10.69, 37.91], [-11.31, 11.97, 35.49], [-12.19, 8.2, 35.49], [-10.37, 7.52, 34.28], [-11.75, 10.09, 34.28], [-13.56, 10.76, 33.08], [-9.93, 9.41, 33.08], [-12.62, 8.13, 30.87], [-10.81, 12.08, 30.39], [-0.55, 8.86, 29.59], [-12.95, 6.34, 29.51], [-9.28, 9.51, 27.98], [-0.05, 10.78, 28.46], [-5.81, 1.71, 45.19], [-6.64, 10.76, 45.19], [-4.84, 10.08, 43.97], [-6.22, 12.64, 43.97], [-8.04, 0.51, 42.76], [-4.42, 11.96, 42.76], [-7.17, 10.69, 40.32], [-5.28, 1.8, 40.32], [-8.99, 11.37, 39.12], [-7.61, 8.8, 39.11], [-3.9, 12.04, 37.91], [-8.55, 0.44, 37.91], [-5.79, 1.73, 35.49], [-6.66, 10.76, 35.49], [-4.85, 10.08, 34.28], [-6.23, 12.65, 34.28], [-8.04, 0.52, 33.08], [-4.41, 11.97, 33.08], [-7.23, 10.64, 30.66], [-5.37, 1.76, 30.7], [-8.93, 11.34, 29.29], [-7.7, 8.74, 29.49], [-3.75, 12.01, 28.11], [-8.35, 0.45, 28.17], [-0.29, 4.27, 45.19], [-1.12, 0.52, 45.19], [-13.13, 12.64, 43.97], [-0.7, 2.39, 43.97], [-2.51, 3.07, 42.76], [-12.7, 1.71, 42.76], [-1.65, 0.45, 40.32], [-13.57, 4.36, 40.32], [-3.47, 1.12, 39.12], [-2.08, 11.37, 39.11], [-12.18, 1.8, 37.91], [-3.03, 3.01, 37.91], [-0.27, 4.29, 35.49], [-1.14, 0.52, 35.49], [-13.13, 12.65, 34.28], [-0.7, 2.4, 34.28], [-2.52, 3.08, 33.08], [-12.7, 1.72, 33.08], [-1.67, 0.4, 30.76], [-13.43, 4.34, 30.51], [-3.52, 0.97, 29.56], [-2.04, 11.36, 29.46], [-11.82, 2.08, 27.92], [-3.02, 2.94, 28.4], [-8.57, 6.83, 45.19], [-9.4, 3.08, 45.19], [-7.6, 2.39, 43.97], [-8.99, 4.95, 43.97], [-10.8, 5.63, 42.76], [-7.18, 4.28, 42.76], [-9.93, 3.01, 40.32], [-8.04, 6.92, 40.32], [-11.75, 3.68, 39.12], [-10.37, 1.12, 39.11], [-6.66, 4.36, 37.91], [-11.32, 5.57, 37.91], [-8.55, 6.85, 35.49], [-9.43, 3.08, 35.49], [-7.61, 2.4, 34.28], [-8.99, 4.96, 34.28], [-10.8, 5.64, 33.08], [-7.17, 4.29, 33.08], [-9.81, 2.98, 30.66], [-8.06, 6.81, 30.7], [-11.5, 3.84, 29.39], [-10.19, 1.17, 29.31], [-6.67, 4.29, 28.17], [-11.06, 5.81, 28.34], [-3.05, 9.39, 45.19], [-3.88, 5.64, 45.19], [-2.08, 4.95, 43.97], [-3.46, 7.52, 43.97], [-5.28, 8.19, 42.76], [-1.66, 6.84, 42.76], [-4.41, 5.57, 40.32], [-2.52, 9.48, 40.32], [-6.23, 6.24, 39.12], [-4.85, 3.68, 39.11], [-1.14, 6.92, 37.91], [-5.79, 8.13, 37.91], [-3.03, 9.41, 35.49], [-3.9, 5.64, 35.49], [-2.08, 4.96, 34.28], [-3.47, 7.52, 34.28], [-5.28, 8.2, 33.08], [-1.65, 6.85, 33.08], [-4.46, 5.5, 30.63], [-2.49, 9.44, 30.62], [-6.28, 6.18, 29.47], [-4.89, 3.6, 29.49], [-0.88, 7.06, 28.19], [-5.8, 8.06, 28.3]], "relaxed_positions_A": [[-1.99, 7.38, 6.73], [-6.86, 10.2, 6.65], [-5.47, 1.94, 6.84], [-5.66, 4.51, 7.38], [-2.03, 10.96, 7.13], [-0.87, 0.42, 7.43], [-4.51, 6.67, 7.4], [-3.17, 1.69, 7.85], [-6.83, 1.72, 7.71], [-3.29, 7.8, 7.61], [-6.64, 8.15, 7.5], [-0.87, 3.08, 7.64], [-3.87, 9.32, 7.62], [-5.57, 11.63, 7.81], [-2.07, 5.22, 8.11], [-2.79, 7.47, 9.15], [-3.47, 12.4, 8.82], [-6.3, 1.48, 9.26], [-4.08, 3.83, 9.06], [-6.9, 5.54, 9.17], [-1.25, 10.28, 9.45], [-4.75, 6.47, 10.18], [-1.26, 12.79, 10.17], [-6.17, 8.53, 10.12], [-2.44, 2.22, 10.39], [-3.54, 9.83, 10.33], [-3.45, 3.5, 10.55], [-6.97, 9.91, 10.5], [-6.96, 3.43, 10.65], [-5.92, 11.16, 10.46], [-2.65, 4.86, 10.95], [-4.76, 0.49, 10.91], [-1.3, 7.0, 10.95], [-4.53, 3.06, 11.7], [-3.45, 7.87, 11.85], [-0.72, 9.65, 11.99], [-2.73, 12.03, 12.01], [-6.9, 1.0, 12.15], [-5.83, 5.81, 12.31], [-5.62, 8.33, 13.08], [-2.17, 1.92, 13.08], [-0.72, 3.95, 13.09], [-4.53, 10.54, 13.38], [-3.45, 5.43, 13.42], [-6.9, 5.37, 13.46], [-3.45, 11.77, 13.46], [-6.9, 11.71, 13.5], [-1.08, 6.59, 13.53], [-4.18, 0.38, 13.83], [-5.62, 2.4, 13.83], [-2.17, 8.81, 13.83], [-2.38, 11.32, 14.6], [-3.45, 3.33, 14.76], [-6.18, 5.11, 14.9], [-4.18, 7.48, 14.92], [-6.9, 9.26, 15.06], [-1.08, 1.27, 15.22], [-4.73, 10.19, 15.99], [-1.28, 3.78, 15.99], [-6.18, 12.21, 15.99], [-2.38, 6.0, 16.29], [-3.45, 0.89, 16.32], [-3.45, 7.23, 16.36], [-6.9, 0.82, 16.36], [-6.9, 7.16, 16.4], [-5.83, 2.05, 16.44], [-2.73, 8.64, 16.73], [-4.73, 4.26, 16.74], [-1.28, 10.67, 16.74], [-4.53, 6.78, 17.51], [-3.45, 11.6, 17.66], [-0.72, 0.56, 17.81], [-2.73, 2.94, 17.83], [-6.9, 4.72, 17.97], [-5.83, 9.53, 18.12], [-5.62, 12.05, 18.89], [-2.17, 5.64, 18.89], [-0.72, 7.67, 18.9], [-4.53, 1.45, 19.2], [-3.45, 9.15, 19.23], [-6.9, 9.09, 19.27], [-3.45, 2.68, 19.27], [-6.9, 2.62, 19.31], [-1.08, 10.31, 19.34], [-4.18, 4.1, 19.64], [-5.62, 6.12, 19.65], [-2.17, 12.53, 19.65], [-2.38, 2.24, 20.42], [-3.45, 7.05, 20.57], [-6.18, 8.83, 20.71], [-4.18, 11.2, 20.73], [-6.91, 0.24, 20.74], [-1.09, 4.91, 21.13], [-4.72, 1.07, 21.74], [-1.29, 7.51, 21.81], [-6.05, 3.2, 21.85], [-2.43, 9.67, 22.19], [-3.54, 4.59, 22.11], [-3.46, 10.94, 22.19], [-6.88, 4.54, 22.26], [-6.92, 11.03, 22.28], [-5.9, 5.85, 22.34], [-2.64, 12.33, 22.49], [-4.7, 8.05, 22.56], [-1.26, 1.59, 22.51], [-4.57, 10.6, 23.33], [-3.44, 2.38, 23.62], [-0.54, 4.18, 23.74], [-2.82, 6.55, 23.4], [-6.9, 8.46, 23.91], [-6.2, 0.45, 23.47], [-5.51, 2.78, 24.71], [-2.11, 9.24, 24.88], [-0.65, 11.43, 24.8], [-4.32, 4.94, 24.95], [-3.18, 12.66, 25.04], [-6.76, 0.15, 24.99], [-3.35, 6.29, 24.93], [-6.59, 6.36, 25.01], [-0.97, 1.29, 25.29], [-4.25, 7.62, 25.23], [-5.53, 9.88, 25.56], [-2.19, 3.49, 25.38], [-2.02, 5.99, 25.81], [-3.41, 10.61, 26.2], [-5.48, 0.42, 25.93], [-8.89, 7.38, 6.73], [-13.77, 10.2, 6.65], [-12.37, 1.94, 6.84], [-12.56, 4.51, 7.38], [-8.93, 10.96, 7.13], [-7.77, 0.42, 7.43], [-11.41, 6.67, 7.4], [-10.07, 1.69, 7.85], [-13.73, 1.72, 7.71], [-10.2, 7.8, 7.61], [-13.54, 8.15, 7.5], [-7.77, 3.08, 7.64], [-10.77, 9.32, 7.62], [-12.47, 11.63, 7.81], [-8.97, 5.22, 8.11], [-9.69, 7.47, 9.15], [-10.37, 12.4, 8.82], [-13.21, 1.48, 9.26], [-10.99, 3.83, 9.06], [-13.8, 5.54, 9.17], [-8.15, 10.28, 9.45], [-11.66, 6.47, 10.18], [-8.16, 12.79, 10.17], [-13.07, 8.53, 10.12], [-9.34, 2.22, 10.39], [-10.44, 9.83, 10.33], [-10.35, 3.5, 10.55], [-0.07, 9.91, 10.5], [-0.05, 3.43, 10.65], [-12.82, 11.16, 10.46], [-9.55, 4.86, 10.95], [-11.67, 0.49, 10.91], [-8.2, 7.0, 10.95], [-11.43, 3.06, 11.7], [-10.35, 7.87, 11.85], [-7.63, 9.65, 11.99], [-9.63, 12.03, 12.01], [0.0, 1.0, 12.15], [-12.73, 5.81, 12.31], [-12.53, 8.33, 13.08], [-9.07, 1.92, 13.08], [-7.63, 3.95, 13.09], [-11.43, 10.54, 13.38], [-10.35, 5.43, 13.42], [0.0, 5.37, 13.46], [-10.35, 11.77, 13.46], [0.0, 11.71, 13.5], [-7.98, 6.59, 13.53], [-11.08, 0.38, 13.83], [-12.53, 2.4, 13.83], [-9.07, 8.81, 13.83], [-9.28, 11.32, 14.6], [-10.35, 3.33, 14.76], [-13.08, 5.11, 14.9], [-11.08, 7.48, 14.92], [0.0, 9.26, 15.06], [-7.98, 1.27, 15.22], [-11.63, 10.19, 15.99], [-8.18, 3.78, 15.99], [-13.08, 12.21, 15.99], [-9.28, 6.0, 16.29], [-10.35, 0.89, 16.32], [-10.35, 7.23, 16.36], [0.0, 0.82, 16.36], [0.0, 7.16, 16.4], [-12.73, 2.05, 16.44], [-9.63, 8.64, 16.73], [-11.63, 4.26, 16.74], [-8.18, 10.67, 16.74], [-11.43, 6.78, 17.51], [-10.35, 11.6, 17.66], [-7.63, 0.56, 17.81], [-9.63, 2.94, 17.83], [0.0, 4.72, 17.97], [-12.73, 9.53, 18.12], [-12.53, 12.05, 18.89], [-9.07, 5.64, 18.89], [-7.63, 7.67, 18.9], [-11.43, 1.45, 19.2], [-10.35, 9.15, 19.23], [0.0, 9.09, 19.27], [-10.35, 2.68, 19.27], [0.0, 2.62, 19.31], [-7.98, 10.31, 19.34], [-11.08, 4.1, 19.64], [-12.53, 6.12, 19.65], [-9.07, 12.53, 19.65], [-9.28, 2.24, 20.42], [-10.35, 7.05, 20.57], [-13.08, 8.83, 20.71], [-11.08, 11.2, 20.73], [-0.0, 0.24, 20.75], [-8.01, 4.92, 21.15], [-11.61, 1.06, 21.75], [-8.18, 7.51, 21.8], [-12.93, 3.19, 21.82], [-9.32, 9.68, 22.17], [-10.42, 4.62, 22.13], [-10.36, 10.95, 22.19], [-13.76, 4.53, 22.24], [-0.04, 11.0, 22.28], [-12.79, 5.85, 22.33], [-9.54, 12.32, 22.53], [-11.61, 8.06, 22.56], [-8.16, 1.61, 22.53], [-11.47, 10.59, 23.33], [-10.34, 2.39, 23.64], [-7.48, 4.21, 23.76], [-9.7, 6.63, 23.46], [-13.8, 8.45, 23.92], [-13.1, 0.52, 23.52], [-12.42, 2.76, 24.65], [-9.02, 9.26, 24.77], [-7.45, 11.47, 24.96], [-11.19, 4.96, 24.93], [-10.06, 12.67, 25.13], [-13.7, 0.07, 24.99], [-10.25, 6.33, 24.98], [-13.48, 6.36, 24.97], [-7.89, 1.35, 25.16], [-11.18, 7.64, 25.3], [-12.42, 9.99, 25.58], [-9.11, 3.52, 25.44], [-8.93, 6.04, 25.9], [-10.28, 10.64, 26.22], [-12.41, 0.02, 25.94], [-11.32, 11.96, 45.17], [-12.15, 8.21, 45.17], [-10.36, 7.52, 43.95], [-11.74, 10.08, 43.95], [-13.55, 10.76, 42.74], [-9.93, 9.4, 42.74], [-12.69, 8.13, 40.3], [-10.8, 12.04, 40.3], [-0.7, 8.81, 39.1], [-13.12, 6.25, 39.1], [-9.41, 9.48, 37.89], [-0.26, 10.69, 37.89], [-11.3, 11.98, 35.47], [-12.18, 8.2, 35.47], [-10.36, 7.53, 34.27], [-11.74, 10.09, 34.26], [-13.56, 10.76, 33.06], [-9.93, 9.41, 33.06], [-12.61, 8.18, 30.88], [-10.84, 12.05, 30.34], [-0.56, 8.9, 29.6], [-12.95, 6.36, 29.55], [-9.32, 9.49, 27.91], [-0.09, 10.79, 28.45], [-5.8, 1.71, 45.17], [-6.63, 10.77, 45.17], [-4.83, 10.08, 43.95], [-6.21, 12.64, 43.95], [-8.03, 0.51, 42.74], [-4.41, 11.96, 42.74], [-7.16, 10.69, 40.3], [-5.27, 1.8, 40.3], [-8.98, 11.37, 39.1], [-7.6, 8.81, 39.1], [-3.89, 12.04, 37.89], [-8.55, 0.45, 37.89], [-5.78, 1.73, 35.47], [-6.65, 10.76, 35.47], [-4.84, 10.09, 34.27], [-6.22, 12.65, 34.26], [-8.03, 0.52, 33.06], [-4.4, 11.97, 33.06], [-7.25, 10.69, 30.61], [-5.39, 1.79, 30.74], [-8.96, 11.32, 29.22], [-7.73, 8.75, 29.47], [-3.8, 11.99, 28.09], [-8.39, 0.48, 28.15], [-0.28, 4.27, 45.17], [-1.11, 0.52, 45.17], [-13.12, 12.64, 43.95], [-0.69, 2.4, 43.95], [-2.51, 3.08, 42.74], [-12.69, 1.72, 42.74], [-1.64, 0.45, 40.3], [-13.56, 4.36, 40.3], [-3.46, 1.12, 39.1], [-2.08, 11.37, 39.1], [-12.18, 1.8, 37.89], [-3.02, 3.01, 37.89], [-0.26, 4.29, 35.47], [-1.13, 0.52, 35.47], [-13.12, 12.65, 34.27], [-0.7, 2.4, 34.26], [-2.51, 3.08, 33.06], [-12.69, 1.73, 33.06], [-1.66, 0.41, 30.74], [-13.44, 4.37, 30.56], [-3.57, 0.94, 29.58], [-2.08, 11.38, 29.43], [-11.87, 2.11, 27.94], [-3.08, 2.88, 28.36], [-8.56, 6.83, 45.17], [-9.39, 3.08, 45.17], [-7.59, 2.4, 43.95], [-8.98, 4.96, 43.95], [-10.79, 5.64, 42.74], [-7.17, 4.28, 42.74], [-9.92, 3.01, 40.3], [-8.04, 6.92, 40.3], [-11.74, 3.68, 39.1], [-10.36, 1.12, 39.1], [-6.65, 4.36, 37.89], [-11.31, 5.57, 37.89], [-8.54, 6.85, 35.47], [-9.42, 3.08, 35.47], [-7.6, 2.4, 34.27], [-8.98, 4.97, 34.26], [-10.79, 5.64, 33.06], [-7.16, 4.29, 33.06], [-9.83, 2.95, 30.66], [-8.03, 6.83, 30.74], [-11.53, 3.84, 29.42], [-10.23, 1.15, 29.29], [-6.68, 4.31, 28.18], [-11.06, 5.82, 28.39], [-3.04, 9.4, 45.17], [-3.87, 5.64, 45.17], [-2.07, 4.96, 43.95], [-3.45, 7.52, 43.95], [-5.27, 8.2, 42.74], [-1.65, 6.84, 42.74], [-4.4, 5.57, 40.3], [-2.51, 9.48, 40.3], [-6.22, 6.25, 39.1], [-4.84, 3.69, 39.1], [-1.13, 6.92, 37.89], [-5.78, 8.13, 37.89], [-3.02, 9.41, 35.47], [-3.89, 5.64, 35.47], [-2.08, 4.97, 34.27], [-3.46, 7.53, 34.26], [-5.27, 8.2, 33.06], [-1.64, 6.85, 33.06], [-4.43, 5.51, 30.61], [-2.5, 9.47, 30.64], [-6.27, 6.2, 29.47], [-4.9, 3.6, 29.48], [-0.88, 7.08, 28.25], [-5.81, 8.08, 28.3]], "largest_force_eV_per_A": 0.056}, "notes_on_the_results": {"warnings": ["Sr₃SiO₅'s bare levels, and so the dipole, are those of its partly filled plane, and may be far from a real surface's. So may the line-up, where the crystals hardly bond.", "Alone, the slab of Sr₃SiO₅ has rearranged, moving an atom of O by 1.3 Å, much as in the joined cell. Its bare levels are that slab's, and the work is measured against it."]}, "run_times": ["structure search with the learned potential PET-MAD and D3 (372 atoms): 1,338 s on 16 vCPUs (AMD EPYC).", "r²SCAN+rVV10 potentials and edges of a bulk crystal in our DFT code, 2 runs (6 to 36 atoms): 6 to 10 s each on 16 vCPUs (AMD EPYC).", "HSE06 band edges of a bulk crystal in our DFT code (36 atoms): 8 s on 60 vCPUs (AMD EPYC).", "HSE06 band edges of a bulk crystal in our DFT code (6 atoms): 11 s on 16 vCPUs (AMD EPYC).", "r²SCAN+rVV10 relaxation of a slab in our DFT code, 3 runs (372 atoms): 1,620 to 3,637 s each on 60 vCPUs (Intel Xeon).", "r²SCAN+rVV10 single point of a slab in our DFT code, 2 runs (372 atoms): 387 to 406 s each on 60 vCPUs (Intel Xeon).", "r²SCAN+rVV10 relaxation of a slab in our DFT code, 3 runs (120 to 252 atoms): 245 to 936 s each on 16 vCPUs (Intel Xeon).", "r²SCAN+rVV10 single point of a slab in our DFT code, 3 runs (120 to 252 atoms): 223 to 493 s each on 16 vCPUs (Intel Xeon)."]}